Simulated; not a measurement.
{"formula": "CsNbO3", "space_group": "P-1", "property": "Bader charges", "method": {"name": "r²SCAN, with Bader's analysis of the density", "program": "our DFT code", "known_error": "In our tests on over 100 crystals, our DFT code's and VASP's mean charges of an element differed by 0.01 e in the median, and by about 0.3 e at most, in perchlorates, where our DFT code's match a calculation with all the electrons."}, "notes": ["Sites are numbered by element in the order of the structure's list, and are given only where an element's atoms differ by 0.05 e or more.", "A Bader charge is not an oxidation state: in a salt it's usually smaller, and in an alloy it also counts how the atoms share the space.", "Our own script averages the atoms' charges, and gives any maximum of the density on a bond between two like atoms of a non-metal or metalloid to those atoms.", "The remaining notes are on the crystal's structure and ground state.", "In a wide-gap oxide of Ti, V, Nb, Ta, Mo or W, the gap in r²SCAN is typically 0 to 15% below the measured edge of absorption, by our tests."], "values": {"mean_charges_e": {"Cs": 0.88, "Nb": 2.79, "O": -1.22}, "charges_of_unlike_sites_e": {"O1": -1.14, "O2": -1.23, "O3": -1.34, "O4": -1.24, "O5": -1.23, "O6": -1.17}, "mean_basin_volumes_Å3": {"Cs": 36.3, "Nb": 9.6, "O": 16.4}}, "structure": {"cell": {"a": 5.137, "b": 8.896, "c": 9.268, "alpha": 114.55, "beta": 93.46, "gamma": 94.09}, "sites": [["Cs", "1a", 0, 0, 0], ["Cs", "1b", 0, 0, 0.5], ["Cs", "2i", 0.4159, 0.7098, 0.1022], ["Nb", "2i", 0.0271, 0.5062, 0.3178], ["Nb", "2i", 0.4973, 0.7072, 0.6372], ["O", "2i", 0.0946, 0.4086, 0.8133], ["O", "2i", 0.212, 0.7113, 0.7613], ["O", "2i", 0.238, 0.4284, 0.5107], ["O", "2i", 0.2793, 0.701, 0.4533], ["O", "2i", 0.2961, 0.3732, 0.2142], ["O", "2i", 0.368, 0.0799, 0.2827]], "relaxed_in": "r²SCAN", "starting_structure": "a guess, made by putting other elements into another crystal's structure, and relaxing or resizing it with learned potentials"}, "ground_state": {"method": "r²SCAN", "program": "our DFT code", "energy_above_hull_meV_per_atom": 0, "magnetic_order": "none"}, "run_times": {"this_property": ["Our DFT code, r²SCAN single point with Bader charges (20 atoms, 112 k-points): 25 s on 16 vCPUs (Intel Xeon)."]}}